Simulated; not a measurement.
{"material": "amorphous Ge₂₈Se₅₅.₄Te₁₆.₆", "family": "chalcogenide glasses", "design": {"Ge": 28, "As": 0, "Sb": 0, "Si": 0, "Ga": 0, "chalcogens": {"Se": 77, "Te": 23}}, "nominal_atomic_percent": {"Ge": 28, "Se": 55.44, "Te": 16.56}, "method": "One small cell of this glass, which a learned potential quenched from the melt. r²SCAN-D3 in the DFT code relaxed the atoms without spin, in a cell whose volume the potential had set, and HSE06 was run on the result. A gap lies between a cell's highest filled and lowest empty levels at Γ. The gap without tail states leaves about four orbitals per hundred atoms out of each band. The formation energy is from the elements' crystals, with no correction. The quench is many orders of magnitude faster than any real melt's, and the glass has no hydrogen or pores, so a deposited film may be denser or lighter. This composition may crystallise or unmix when it is really melted. In tests r²SCAN-D3 lowered the potential's resting cells by 20 to 75 meV/atom, so the potential's structures are approximate.", "check_against_measurements": "None of these values has been checked against measurements.", "atoms_in_the_cell": {"Ge": 22, "Se": 43, "Te": 13}, "shows_crystalline_order": false, "formation_energy_ev_per_atom": -0.127, "r2scan_gap_ev": 0.73, "r2scan_gap_without_tail_states_ev": 1.453, "hse06_gap_ev": 1.182, "hse06_gap_without_tail_states_ev": 1.91, "relaxation": {"converged": true, "steps": 15, "energy_change_ev": -2.209, "largest_force_left_ev_per_angstrom": 0.043}, "structure_from_the_learned_potential": {"cubic_cell_side_angstrom": 13.735, "positions_angstrom": {"Ge": [[10.487, 0.574, 8.457], [10.638, 8.744, 13.189], [9.671, 10.843, 8.97], [3.71, 9.432, 12.427], [11.226, 3.353, 2.108], [13.445, 5.22, 4.581], [10.297, 9.868, 2.437], [2.811, 7.662, 4.114], [0.769, 2.472, 0.83], [10.588, 6.808, 3.326], [12.197, 7.723, 10.033], [0.012, 12.784, 7.889], [3.864, 10.522, 2.062], [0.642, 5.592, 9.401], [8.516, 7.694, 10.131], [10.791, 11.728, 5.891], [6.311, 12.507, 1.484], [8.242, 1.616, 0.239], [3.07, 0.421, 6.688], [3.088, 6.605, 11.604], [3.562, 5.013, 1.182], [3.102, 12.857, 13.013]], "Se": [[12.07, 9.631, 11.457], [1.18, 2.041, 12.25], [0.892, 12.16, 12.396], [10.206, 1.236, 1.568], [0.128, 0.561, 2.163], [12.908, 5.827, 11.269], [12.658, 10.801, 7.097], [11.316, 11.699, 3.538], [6.832, 6.221, 9.241], [0.206, 7.713, 8.386], [10.629, 0.372, 6.107], [9.389, 10.554, 0.352], [8.755, 13.13, 9.485], [2.941, 5.054, 9.858], [3.799, 12.97, 1.667], [2.127, 8.658, 10.851], [8.807, 10.697, 6.61], [11.624, 6.47, 5.457], [12.526, 0.2, 9.585], [7.705, 9.886, 10.196], [5.163, 7.547, 12.324], [13.522, 3.845, 8.041], [12.745, 4.067, 0.458], [2.393, 9.378, 0.662], [3.432, 1.365, 12.294], [7.642, 13.43, 3.233], [2.822, 10.075, 4.133], [0.835, 6.731, 3.087], [4.397, 0.975, 4.794], [2.597, 3.109, 2.245], [3.584, 1.983, 8.402], [10.329, 7.416, 8.598], [0.76, 0.421, 6.091], [8.741, 2.751, 11.923], [6.168, 10.14, 1.768], [12.558, 3.037, 4.073], [9.463, 4.938, 2.385], [7.328, 13.263, 13.21], [1.861, 5.781, 13.459], [5.566, 4.386, 13.73], [4.729, 11.479, 11.896], [8.92, 8.463, 3.755], [11.909, 8.159, 1.573]], "Te": [[1.527, 4.36, 6.289], [13.31, 12.174, 0.895], [5.921, 0.986, 8.957], [5.699, 8.788, 6.469], [6.384, 2.844, 10.972], [3.774, 11.755, 7.388], [5.975, 12.702, 5.061], [7.368, 6.635, 6.794], [9.139, 6.757, 12.471], [1.959, 11.973, 9.429], [3.368, 7.288, 6.637], [4.789, 6.71, 2.754], [6.345, 2.665, 1.702]]}}, "structure_relaxed_by_dft": {"cubic_cell_side_angstrom": 13.735, "positions_angstrom": {"Ge": [[10.412, 1.17, 8.383], [10.573, 8.712, 13.044], [9.623, 11.0, 8.955], [3.702, 9.323, 12.397], [11.16, 3.377, 1.933], [13.388, 5.28, 4.472], [10.27, 9.997, 2.287], [2.874, 7.495, 4.143], [0.834, 2.526, 0.956], [10.522, 6.882, 3.019], [12.133, 7.634, 9.952], [13.607, 12.769, 7.837], [3.789, 10.41, 2.153], [0.536, 5.454, 9.376], [8.495, 7.771, 10.05], [10.634, 11.909, 5.816], [6.223, 12.564, 1.652], [8.062, 1.664, 0.21], [3.136, 0.349, 7.093], [3.089, 6.565, 11.52], [3.643, 5.033, 1.131], [3.272, 12.822, 13.025]], "Se": [[12.097, 9.528, 11.443], [1.524, 2.111, 12.452], [0.988, 12.31, 12.609], [10.215, 1.297, 1.242], [13.589, 0.773, 2.284], [12.687, 5.649, 11.141], [12.545, 10.898, 6.804], [11.031, 11.88, 3.395], [6.964, 6.154, 9.176], [0.153, 7.574, 8.33], [10.677, 0.502, 5.979], [9.515, 10.671, 0.145], [8.847, 13.306, 9.601], [2.826, 4.916, 9.846], [3.696, 12.837, 1.764], [2.122, 8.609, 10.792], [8.639, 10.929, 6.556], [11.604, 6.745, 5.11], [12.394, 0.112, 9.503], [7.678, 9.951, 10.171], [5.195, 7.462, 12.208], [13.655, 3.588, 8.038], [12.841, 4.132, 0.446], [2.433, 9.251, 0.669], [3.721, 1.412, 12.719], [7.345, 13.66, 3.342], [2.769, 9.917, 4.207], [0.927, 6.626, 2.977], [4.535, 1.308, 5.445], [2.633, 3.222, 2.351], [3.578, 1.398, 9.142], [10.305, 7.624, 8.5], [0.921, 0.431, 6.212], [8.551, 2.712, 11.843], [6.116, 10.169, 1.793], [12.354, 3.154, 3.991], [9.429, 5.031, 2.063], [7.146, 13.281, 13.282], [1.92, 5.849, 13.458], [5.667, 4.415, 0.04], [4.795, 11.368, 11.927], [8.847, 8.483, 3.457], [11.902, 8.257, 1.43]], "Te": [[1.396, 4.341, 6.145], [0.229, 12.127, 1.259], [6.116, 0.135, 9.221], [5.702, 8.583, 6.217], [6.434, 2.676, 10.438], [3.869, 11.604, 7.552], [6.521, 13.558, 6.124], [7.405, 6.506, 6.72], [9.19, 6.673, 12.362], [1.662, 11.517, 9.228], [3.407, 7.082, 6.645], [4.877, 6.649, 2.737], [6.333, 2.642, 1.87]]}}, "run_times": ["a learned potential's quench at 0.5 K/ps in LAMMPS, 4 melts to a run, 4 runs (399 to 401 atoms): 6,117 to 7,399 s each on 4 vCPUs (AMD EPYC).", "a learned potential's quench of 6 small cells in LAMMPS (79 atoms): 353 s on 4 vCPUs (AMD EPYC).", "r²SCAN-D3 relaxation, 6 runs (78 to 79 atoms): 143 to 469 s each on 16 vCPUs (Intel Xeon).", "r²SCAN-D3 single point, 6 runs (78 to 79 atoms): 12 to 25 s each on 16 vCPUs (Intel Xeon).", "HSE06 single point, 6 runs (78 to 79 atoms): 40 to 121 s each on 16 vCPUs (Intel Xeon)."]}